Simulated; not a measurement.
{"formula": "SrGe2S5", "space_group": "Fd-3m", "property": "Bader charges", "method": {"name": "r²SCAN+rVV10, with Bader's analysis of the density", "program": "our DFT code", "known_error": "In our tests on over 100 crystals, our DFT code's and VASP's mean charges of an element differed by 0.01 e in the median, and by about 0.3 e at most, in perchlorates, where our DFT code's match a calculation with all the electrons."}, "notes": ["Sites are numbered by element in the order of the structure's list, and are given only where an element's atoms differ by 0.05 e or more.", "A Bader charge is not an oxidation state: in a salt it's usually smaller, and in an alloy it also counts how the atoms share the space.", "Our own script averages the atoms' charges, and gives any maximum of the density on a bond between two like atoms of a non-metal or metalloid to those atoms.", "The remaining notes are on the crystal's structure and ground state.", "The gap in r²SCAN+rVV10 is typically 20 to 30% too narrow, by our tests."], "values": {"mean_charges_e": {"Sr": 1.63, "Ge": 1.45, "S": -0.91}, "charges_of_unlike_sites_e": {"S1": -1.05, "S2": -0.81}, "mean_basin_volumes_Å3": {"Sr": 21.2, "Ge": 12.3, "S": 30.3}}, "structure": {"origin_choice": 2, "cell": {"a": 14.666}, "sites": [["Sr", "16c", 0, 0, 0], ["Ge", "32e", 0.2903, 0.2903, 0.2903], ["S", "32e", 0.2059, 0.2059, 0.2059], ["S", "48f", 0.4472, 0.125, 0.125]], "relaxed_in": "r²SCAN+rVV10", "starting_structure": "a guess, made by putting other elements into another crystal's structure, and relaxing or resizing it with learned potentials"}, "ground_state": {"method": "r²SCAN+rVV10", "program": "our DFT code", "energy_above_hull_meV_per_atom": 3, "magnetic_order": "none"}, "run_times": {"this_property": ["Our DFT code, r²SCAN+rVV10 single point with Bader charges (32 atoms, 4×4×4 k-mesh): 20 s on 16 vCPUs (AMD EPYC)."]}}